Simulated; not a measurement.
{"formula": "CsPaB2O6", "space_group": "Pmn2_1", "property": "effective masses", "method": {"name": "r²SCAN without spin–orbit coupling or phonons, as the bare bands' conductivity masses, averaged over each edge's carriers at 300 K", "program": "The DFT code and BoltzTraP2 26.3.1"}, "notes": ["A carrier's mass is the harmonic mean over directions.", "The distance to the next band is the least at one k-point, among the states within 0.1 eV of the edge.", "A density-of-states mass gives the effective density of states at 300 K, and can lie under the conductivity mass where a band isn't parabolic.", "Values are capped at 50 mₑ. A heavier mass is only rough, and the interpolation's noise can make it far too light.", "In reality an actinide's 5f bands are much changed by spin–orbit coupling and by correlation, which are left out, so the figures for any edge that is made of them are only a rough guide.", "Coordinates of k are in the reciprocal axes of the conventional cell.", "The remaining notes are on the crystal's structure and ground state.", "Few compounds of Pa have been made, so a missing competing phase is likelier than usual.", "Where empty 5f levels set the gap, that in r²SCAN can be far narrower than a hybrid functional's, and we haven't tested it against measurement.", "With spin–orbit coupling a gap in r²SCAN is usually too narrow, so it needn't be nearer the real one than the gap without."], "caution": "Some of these results are doubtful; see the notes after them.", "values": {"electron_mass_mₑ": 37, "electron_masses_by_direction_mₑ": {"along b": 13, "along a": "over 50", "along c": "over 50"}, "electron_density_of_states_mass_mₑ": 23, "effective_density_of_conduction_states_at_300_K_per_cm3": 2.7e+21, "conduction_bottom_at": "zone-boundary point k = (0, 0.5, 0)", "distance_to_the_next_conduction_band_eV": 0.0, "hole_mass_mₑ": 1.7, "hole_masses_by_direction_mₑ": {"along b": 0.67, "along c": 3.9, "along a": 14}, "hole_density_of_states_mass_mₑ": 3.4, "effective_density_of_valence_states_at_300_K_per_cm3": 1.6e+20, "valence_top_at": "Γ", "distance_to_the_next_valence_band_eV": 0.0}, "structure": {"cell": {"a": 7.822, "b": 4.22, "c": 10.405}, "sites": [["Cs", "2a", 0, 0.0516, 0], ["Pa", "2a", 0, 0.3958, 0.3996], ["B", "4b", 0.1613, 0.5174, 0.6847], ["O", "2a", 0, 0.5377, 0.7426], ["O", "2a", 0, 0.8953, 0.3993], ["O", "4b", 0.1834, 0.4125, 0.5622], ["O", "4b", 0.2041, 0.3875, 0.2574]], "relaxed_in": "r²SCAN", "starting_structure": "a guess, made by putting other elements into another crystal's structure, and relaxing or resizing it with learned potentials"}, "ground_state": {"method": "r²SCAN", "program": "dft", "energy_above_hull_meV_per_atom": 7, "magnetic_order": "none"}, "notes_on_the_results": {"notes": ["Electrons, whose edge lies at the zone-boundary point k = (0, 0.5, 0): 13.0 mₑ along b, 210 along a and 3700 along c, with a harmonic mean of 36.7. Their density-of-states mass, with all bands and valleys, is 22.8 mₑ. At the edge's own wavevector, the next band lies 0.01 eV higher. Among the states within 0.1 eV of the edge, that vertical distance falls to zero."], "on_the_method": {"known_error": "We have no test on bands as narrow as its electrons', whose masses depend strongly on the functional, and whose real carriers often hop as small polarons."}}, "run_times": {"this_property": ["r²SCAN single point with band energies, 6 runs (20 atoms, 36 k-points): from 10 s (bands at 79 k-points) to 30 s (bands at 248 k-points) on 16 vCPUs, summing to 2.3 min.", "r²SCAN single point with band energies (20 atoms, 36 k-points, bands at 1 k-point): 31 s on 4 vCPUs (Intel Xeon).", "BoltzTraP2, band interpolation and Boltzmann transport (20 atoms, 12 bands, 532 irreducible k-points): 13 s on 4 vCPUs (Intel Xeon).", "Together these used 40 vCPU-minutes."]}}